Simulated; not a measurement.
{"property": "wetting of a surface by a metal: the energies of its first pseudomorphic layers", "metal": "Ta", "substrate": "W(110)", "series": ["Whole layers on W(110), by the metal", "Whole layers of Ta, by the substrate"], "slab": "The slab was cut from the bulk crystal, and its lowest 2 atoms are held. Its cell has 8 atoms.", "method": "Plane-wave PAW DFT, with a dipole correction, a 17×15 k-mesh and 0.15 eV of Gaussian smearing, from which the energies are extrapolated to none. r²SCAN+rVV10 (cutoff 450 eV) chose the structures. PBEsol (420 eV), rev-vdW-DF2 (420 eV) and RPBE (420 eV) relaxed those again wherever they give a value, with no wider search. Each of these has its own lattice constant. In the DFT code each final energy had a search for lower electronic states with collinear spins, which doesn't try every magnetic order. There is no spin–orbit, zero-point or thermal term, and no vibrations were calculated. The free atom is in each method's lowest state, which needn't be the real atom's.", "search": "Each layer has one atom in the face's smallest cell. It was relaxed from each deep hollow of the best stack so far. Each method then relaxed the best again from a shifted start with no symmetry, while the other places may be saddles. The buried layer began as the first, with its atom and the substrate's top one swapped. The face's smallest cell allows nothing with a longer period, such as a slightly denser or looser layer, a dislocation, a ripple, or an alloy or antiferromagnetic order within a layer, any of which could lie lower. The clean face is unreconstructed too, which favours wetting where the real one reconstructs.", "definitions": "A layer's energy is the best stack's with it less the best without it, for each atom, over the unstrained bulk metal. If the first is negative, a whole layer is lower than large islands on this bare surface, so the metal wets it in equilibrium. If it's positive, this pseudomorphic layer alone doesn't wet.", "known_errors": "This method missed our own mark against measurements. In r²SCAN+rVV10 the first layer's sign gave the observed growth in 29 of 35 pairs, and wrongly said 'wets' in 1 and 'does not wet' in 5, while guessing that metals alone are wetted gets 29. Most of the latter misses are cobalt's. Real growth needn't be in equilibrium, and no nitride or carbide was among those pairs. On twelve of their own faces, metals' layers, which should be zero, were within 0.04 eV of it (about 1% of their cohesive energies). The smallest cell can hold a layer that isn't stable. Growing a stack layer by layer can miss a lower one. ", "layers'_energies_over_the_bulk_metal_eV": {"layer 1": {"r²SCAN+rVV10": -0.5, "PBEsol": -0.47, "rev-vdW-DF2": -0.45, "RPBE": -0.42}, "layer 2": {"r²SCAN+rVV10": -0.04, "PBEsol": -0.06, "rev-vdW-DF2": -0.06, "RPBE": -0.03}, "layer 3": {"r²SCAN+rVV10": 0.09, "PBEsol": 0.07, "rev-vdW-DF2": 0.07, "RPBE": 0.09}}, "agreement_on_the_sign": {"layer 1": "all 4 methods agree", "layer 2": "too close to tell, as a value is within 0.04 eV of zero", "layer 3": "all 4 methods agree"}, "first_layer's_change_of_the_surface_energy_J_per_m2": {"r²SCAN+rVV10": -1.14, "PBEsol": -1.06, "rev-vdW-DF2": -1.01, "RPBE": -0.94}, "first_layer's_binding_against_free_atoms_eV": {"r²SCAN+rVV10": 8.81, "PBEsol": 9.4, "rev-vdW-DF2": 8.7, "RPBE": 7.9}, "first_layer_buried_under_the_substrate's_top_layer_over_lying_on_it_eV": {"r²SCAN+rVV10": 0.23, "PBEsol": 0.21, "rev-vdW-DF2": 0.19, "RPBE": 0.18}, "free_atom's_unpaired_electrons": {"r²SCAN+rVV10": 3.0, "PBEsol": 3.0, "rev-vdW-DF2": 3.0, "RPBE": 3.0}, "bulk_metal_cohesive_energy_eV": {"r²SCAN+rVV10": 8.31, "PBEsol": 8.93, "rev-vdW-DF2": 8.26, "RPBE": 7.48}, "in_r²SCAN+rVV10": {"surface_cell_ang": [[2.738, 0.0], [1.825, 2.581]], "bulk_metal": "bcc, with a = 3.294 Å", "principal_strains_of_the_layers_percent": {"against its own bcc (110)": [-4.0, -4.0]}, "clean_slab": {"work_function_eV": 4.96}, "with 1 layer": {"neighbours_beneath_from_the_first_layer_up": ["2 W at 2.76 Å and 2 W at 3.18 Å, and straight above W at a depth of 4.50 Å"], "bader_charges_from_the_first_layer_up_e": [0.15], "Hirshfeld_moments_from_the_first_layer_up_muB": [0.0], "top_layer's_d_band_centre_within_-10_to_8_eV_of_the_Fermi_level_eV": 1.09, "work_function_eV": 4.99, "atoms_ang": ["W 0.000 0.000 2.000", "W 0.913 1.291 4.236", "W 0.001 0.000 6.476", "W 0.914 1.291 8.711", "W 0.002 0.000 10.947", "W 0.915 1.290 13.184", "W 0.002 0.000 15.413", "W 0.915 1.290 17.644", "Ta 1.828 2.581 19.910"]}, "with 2 layers": {"neighbours_beneath_from_the_first_layer_up": ["2 W at 2.79 Å and 2 W at 3.21 Å, and straight above W at a depth of 4.52 Å", "2 Ta at 2.86 Å and 2 Ta at 3.27 Å, and straight above W at a depth of 4.69 Å"], "bader_charges_from_the_first_layer_up_e": [0.33, -0.11], "Hirshfeld_moments_from_the_first_layer_up_muB": [0.0, 0.0], "top_layer's_d_band_centre_within_-10_to_8_eV_of_the_Fermi_level_eV": 1.3, "work_function_eV": 5.16, "atoms_ang": ["W 0.000 0.000 2.000", "W 0.913 1.291 4.236", "W 0.000 0.000 6.476", "W 0.914 1.290 8.710", "W 0.001 -0.001 10.949", "W 0.914 1.290 13.185", "W 0.002 -0.002 15.416", "W 0.915 1.289 17.638", "Ta 1.828 2.579 19.940", "Ta 2.742 3.870 22.325"]}, "with 3 layers": {"neighbours_beneath_from_the_first_layer_up": ["2 W at 2.80 Å, 1 W at 3.21 Å and 1 W at 3.22 Å, and straight above W at a depth of 4.53 Å", "2 Ta at 2.88 Å and 2 Ta at 3.29 Å, and straight above W at a depth of 4.72 Å", "2 Ta at 2.85 Å and 2 Ta at 3.26 Å, and straight above Ta at a depth of 4.79 Å"], "bader_charges_from_the_first_layer_up_e": [0.23, 0.09, -0.1], "Hirshfeld_moments_from_the_first_layer_up_muB": [0.0, 0.0, 0.0], "top_layer's_d_band_centre_within_-10_to_8_eV_of_the_Fermi_level_eV": 1.29, "work_function_eV": 5.13, "atoms_ang": ["W 0.000 0.000 2.000", "W 0.913 1.291 4.236", "W 0.001 -0.001 6.476", "W 0.914 1.289 8.710", "W 0.002 -0.002 10.949", "W 0.916 1.288 13.185", "W 0.003 -0.003 15.417", "W 0.916 1.287 17.639", "Ta 1.829 2.577 19.948", "Ta 2.742 3.867 22.359", "Ta 3.655 5.157 24.736"]}, "with the buried layer": {"top_atoms_ang": ["W 0.913 1.289 13.180", "W 0.001 -0.002 15.402", "Ta 0.913 1.288 17.720", "W 1.826 2.578 19.972"]}}, "run_times": ["r²SCAN+rVV10 relaxation of a bulk metal in the DFT code, 2 runs (1 atoms): 9 to 12 s each on 8 vCPUs (AMD EPYC).", "r²SCAN+rVV10 relaxation of a clean slab (8 atoms): 81 s on 16 vCPUs (AMD EPYC).", "r²SCAN+rVV10 relaxation of whole layers, with the search for lower states, in the DFT code, 8 runs (9 to 11 atoms): 180 to 347 s each on 8 vCPUs (AMD EPYC).", "r²SCAN+rVV10 relaxation of whole layers from a shifted start, with no symmetry, in the DFT code, 4 runs (9 to 11 atoms): 41 to 79 s each on 8 vCPUs (AMD EPYC).", "PBEsol relaxation of a bulk metal in the DFT code, 2 runs (1 atoms): 8 s each on 8 vCPUs (AMD EPYC).", "PBEsol relaxation of a clean slab (8 atoms): 12 s on 16 vCPUs (AMD EPYC).", "PBEsol relaxation of whole layers, with the search for lower states, in the DFT code, 4 runs (9 to 11 atoms): 74 to 106 s each on 8 vCPUs (AMD EPYC).", "PBEsol relaxation of whole layers from a shifted start, with no symmetry, in the DFT code, 4 runs (9 to 11 atoms): 29 to 46 s each on 8 vCPUs (AMD EPYC).", "rev-vdW-DF2 relaxation of a bulk metal in the DFT code, 2 runs (1 atoms): 11 to 12 s each on 8 vCPUs (AMD EPYC).", "rev-vdW-DF2 relaxation of a clean slab (8 atoms): 13 s on 16 vCPUs (AMD EPYC).", "rev-vdW-DF2 relaxation of whole layers, with the search for lower states, in the DFT code, 4 runs (9 to 11 atoms): 85 to 117 s each on 8 vCPUs (AMD EPYC).", "rev-vdW-DF2 relaxation of whole layers from a shifted start, with no symmetry, in the DFT code, 4 runs (9 to 11 atoms): 36 to 49 s each on 8 vCPUs (AMD EPYC).", "RPBE relaxation of a bulk metal in the DFT code, 2 runs (1 atoms): 7 to 9 s each on 8 vCPUs (AMD EPYC).", "RPBE relaxation of a clean slab (8 atoms): 15 s on 16 vCPUs (AMD EPYC).", "RPBE relaxation of whole layers, with the search for lower states, in the DFT code, 4 runs (9 to 11 atoms): 91 to 184 s each on 8 vCPUs (AMD EPYC).", "RPBE relaxation of whole layers from a shifted start, with no symmetry, in the DFT code, 4 runs (9 to 11 atoms): 33 to 73 s each on 8 vCPUs (AMD EPYC).", "r²SCAN+rVV10 single point of a clean slab, with the search for lower states, in the DFT code (8 atoms): 69 s on 16 vCPUs (AMD EPYC).", "r²SCAN+rVV10 states of a free atom in the DFT code (1 atoms): 49 s on 8 vCPUs (AMD EPYC).", "PBEsol single point of a clean slab, with the search for lower states, in the DFT code (8 atoms): 36 s on 16 vCPUs (AMD EPYC).", "PBEsol states of a free atom in the DFT code (1 atoms): 16 s on 8 vCPUs (AMD EPYC).", "rev-vdW-DF2 single point of a clean slab, with the search for lower states, in the DFT code (8 atoms): 37 s on 16 vCPUs (AMD EPYC).", "rev-vdW-DF2 states of a free atom in the DFT code (1 atoms): 31 s on 8 vCPUs (AMD EPYC).", "RPBE single point of a clean slab, with the search for lower states, in the DFT code (8 atoms): 39 s on 16 vCPUs (AMD EPYC).", "RPBE states of a free atom in the DFT code (1 atoms): 17 s on 8 vCPUs (AMD EPYC)."]}